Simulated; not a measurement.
{"material": "P6/mmm MgB₂(10-10) on C2/m CuNbO₃(110)", "family": "metals on semiconductors and insulators", "design": {"substrate": "CuNbO3", "film": "MgB2", "fit": 1}, "method": "One abrupt interface between two stoichiometric slabs in vacuum, at 0 K, with the film strained to the substrate. Indices are on the axes of each space group's standard setting. Each crystal was relaxed beforehand in r²SCAN+rVV10 in VASP. The learned potential PET-MAD ranked its faces and endings, and with D3 chose the arrangement, and but for magnetic metals and some other magnets set the film's thinning and inner displacements and each slab's far face, which DFT holds as they are. r²SCAN+rVV10 in our DFT code (PAW, 480 eV, dipole correction) relaxed up to 6 Å on each side of the interface, and the same atoms of each slab alone, for up to three pairs of endings. The values are those of the pair with the highest work of separation less the cost of its two cuts, which is the potential's less what the bare slabs gain in DFT. Band edges are those of the unstrained bulk crystals in HSE06, plus any spin–orbit shift from r²SCAN in VASP, lined up by the atoms' potentials in each slab's middle, and followed to the interface along any field there.", "check_against_measurements": {"summary": "The barriers were compared with published measurements on 249 pairs, whatever face was measured and with a pair's two barriers related by its measured gap, and were 0.45 eV off for electrons and 0.53 for holes (root mean square), with the largest misses on wide gaps. Their differences between two substrates under one metal beat predicting none, though for electrons only narrowly without the gaps of over 5 eV, but those between two metals on one substrate didn't: they were 0.44 eV off against 0.38, though 70% of those measured at 0.2 eV or more had the right sign. The works were compared with those of 62 pairs, mostly from liquid drops on ceramics or glass and then raised by 28% (the median by which the solid metals' calculated surface energies exceed their liquids' measured surface tensions), and were 0.76 J/m² too high on average, most of all on nitrides, SiC and diamond, and their differences were worse than predicting none (1.04 against 0.54 J/m²). The dipole is unchecked. Where two metals' barriers were calculated to differ by 0.65 eV or more, the measured difference was typically a third of that, so a ranking of metals is the calculation's, and may not hold in real contacts. The 25 electron barriers that were calculated at 0.6 eV or less, with 1.5 eV or more for holes, were 0.5 eV too low on average. About a fifth of the library was added after this comparison: most of its magnets, ordered alloys and semimetals, every crystal of over 24 atoms, and those with Pr, Nd or a noble gas. Eleven electron barriers with those metals, seven of them Cr's, were then 0.77 eV off, or 0.43 without Cr on BN, which was 2.2 eV too low. Three more were stopped unfinished.", "properties": {"electron barrier": {"bar": "missed, with an error in a change of substrate of 0.63 eV, against a bar of 0.40 and 1.31 for predicting no change", "least_change_taken_as_resolved": "0.65 eV"}, "hole barrier": {"bar": "missed, with an error in a change of substrate of 0.80 eV, against a bar of 0.40 and 1.71 for predicting no change", "least_change_taken_as_resolved": "0.8 eV"}}, "failed": {"a barrier's change between two metals on one substrate": "an error of 0.44 eV, against a bar of 0.40 and 0.38 for predicting no change", "work of separation": "an error in a change of 1.04 J/m², against a bar of 0.45 and 0.54 for predicting no change"}}, "known_limit": "Against measurements of liquid metals on crystals with a gap, this method's works of separation did worse than predicting no change. They are those of ideal, clean faces, and can be many times the measured ones, above all on diamond, SiC and nitrides.", "warnings": ["Nothing tests how far the two crystals would react in time, or whether this interface could be grown. Other faces, endings or oxygen contents can give very different values."], "caution": "Some of these results are doubtful; see the notes after them.", "substrate": {"formula": "CuNbO3", "space_group": "C2/m", "lattice_lengths_A": [9.458, 8.445, 6.685], "face": "(110)", "cells_in_the_ending": 1, "outer_planes_before_relaxing": "O, CuO at 0.5 Å, CuNbO at 0.9 Å, NbO at 1.2 Å", "on_the_relaxed_bare_face": "each element's outermost atom lies at a depth of 0.0 Å for O, 0.4 Å for Cu and 0.8 Å for Nb", "hse06_gap_eV": 2.24, "r2scan_rvv10_gap_without_spin_orbit_coupling_eV": 1.28, "spin_orbit_coupling_included": true, "bare_ionisation_energy_eV": 6.62, "bare_electron_affinity_eV": 4.38}, "film": {"formula": "MgB2", "space_group": "P6/mmm", "lattice_lengths_A": [3.068, 3.068, 3.491], "face": "(10-10)", "cells_in_the_ending": 1, "outer_planes_before_relaxing": "B, B at 0.9 Å, Mg at 1.8 Å, B at 2.7 Å", "on_the_relaxed_bare_face": "each element's outermost atom lies at a depth of 0.0 Å for B and 1.5 Å for Mg", "note": "The lattice lengths are the unstrained crystal's, and the bare levels the strained film's.", "bare_work_function_eV": 4.52}, "fit": "4 cells of MgB₂(10-10) on 1 of CuNbO₃(110), with [1-210] along [1-10], in 42.4 Å² and 140 atoms; the film is strained by +3.6% and −4.5% in the plane and −0.1% along its normal", "values": {"electron_barrier_eV": 1.14, "hole_barrier_eV": 1.1, "work_of_separation_J_per_m2": 2.7, "shortest_distance_across_A": 1.35, "interface_dipole_eV": -1.0}, "standard_errors": {"electron_barrier_eV": 0.07, "hole_barrier_eV": 0.07, "interface_dipole_eV": 0.07}, "definitions": {"electron_barrier_eV": "The substrate's conduction edge less the Fermi level.", "hole_barrier_eV": "The Fermi level less the substrate's valence edge.", "work_of_separation_J_per_m2": "The energy to part the interface into two relaxed slabs, with the film still strained.", "shortest_distance_across_A": "The shortest distance between an atom of the substrate and one of the film.", "interface_dipole_eV": "How far joining raises the film's levels against the substrate's, from where a common vacuum level puts them.", "standard_errors": "Rough allowances for tied endings, a field in a slab, charge in r²SCAN's bands or a semimetal's gap on the k-mesh. They aren't statistical, and leave out the method's own error."}, "search": ["the learned potential PET-MAD, with D3's dispersion, relaxed 32 placings of 4 pairs of endings, and has a work of separation of 3.25 J/m² for this one", "CuNbO₃ ends, before relaxing and in one cell of its face, in O, CuO at 0.5 Å, CuNbO at 0.9 Å, NbO at 1.2 Å", "MgB₂ ends, before relaxing and in one cell of its face, in B, B at 0.9 Å, Mg at 1.8 Å, B at 2.7 Å"], "other_endings": ["in the same DFT with CuNbO₃ ending in O, O at 0.9 Å, CuNbO at 1.4 Å, NbO at 1.7 Å, which ranks 0.56 J/m² behind: electron barrier 0.46 eV, hole barrier 1.78 eV, dipole −0.75 eV and work of separation 2.09 J/m², with a bare ionisation energy of 7.05 eV for CuNbO₃ and B–O nearest across (its joined cell's furthest atom, of O, moved 2.25 Å; less sure, for a rearranged joined cell)", "in the same DFT with CuNbO₃ ending in O, O at 0.9 Å, CuNbO at 1.4 Å, NbO at 1.7 Å and MgB₂ ending in Mg, B at 0.9 Å, B at 1.8 Å, Mg at 2.7 Å, which ranks 1.05 J/m² behind: electron barrier 0.44 eV, hole barrier 1.80 eV, dipole −1.63 eV and work of separation 1.62 J/m², with a bare ionisation energy of 7.05 eV for CuNbO₃, a bare work function of 3.61 eV for MgB₂ and B–O nearest across (its joined cell's furthest atom, of Cu, moved 1.45 Å; less sure, for a rearranged joined cell and the start of a reaction or of mixing)"], "bonding": "shortest distance across 1.35 Å (B–O, the film's atom first); contacts within 1.17 times their covalent radii and 0.7 Å of both atoms' shortest: B–O 7.1 per nm² at 1.35–1.43 Å, B–Cu 14.2 per nm² at 2.03–2.23 Å, B–Nb 4.7 per nm² at 2.42–2.85 Å, Mg–Cu 7.1 per nm² at 2.58–2.74 Å", "structure": {"cell_A": [[6.34, 0.0, 0.0], [0.178, 6.682, 0.0], [0.0, 0.0, 51.2]], "symbols": "O O Cu Nb O Cu Nb O O O O O O Nb Cu O Nb Cu O O O O Cu Nb O Cu Nb O O O O O O Nb Cu O Nb Cu O O O O Cu Nb O Cu Nb O O O O O O Nb Cu O Nb Cu O O O O Cu Nb O Cu Nb O O O O O O Nb Cu O Nb Cu O O Mg B B Mg B B Mg B B Mg B B Mg B B Mg B B Mg B B Mg B B Mg B B Mg B B Mg B B Mg B B Mg B B Mg B B Mg B B Mg B B Mg B B Mg B B Mg B B Mg B B", "substrate_atoms": 80, "positions_from_the_learned_potential_A": [[2.15, 4.81, 6.72], [4.49, 3.45, 7.15], [2.86, 6.42, 7.15], [2.48, 3.26, 7.61], [0.74, 2.47, 7.37], [5.19, 5.12, 7.26], [5.35, 1.79, 7.9], [3.36, 1.39, 7.56], [5.73, 0.06, 7.5], [2.53, 3.65, 9.41], [5.35, 2.05, 9.77], [1.98, 6.18, 10.73], [4.55, 4.63, 11.07], [2.53, 4.52, 11.16], [2.63, 0.95, 11.37], [0.78, 3.62, 11.45], [5.43, 2.86, 11.5], [5.24, 6.21, 11.78], [3.38, 2.52, 11.94], [5.88, 1.11, 12.34], [2.69, 4.68, 13.17], [5.2, 3.28, 13.56], [3.49, 6.26, 13.74], [3.15, 2.92, 14.03], [1.44, 2.17, 14.07], [5.91, 4.86, 14.16], [6.04, 1.32, 14.37], [4.01, 1.16, 14.43], [0.35, 6.34, 14.83], [3.31, 3.71, 15.71], [5.97, 2.22, 16.1], [2.77, 6.28, 16.98], [5.27, 4.78, 17.38], [3.24, 4.61, 17.45], [3.38, 1.07, 17.65], [1.5, 3.76, 17.74], [6.14, 3.01, 17.78], [5.97, 6.36, 18.07], [4.08, 2.65, 18.25], [0.25, 1.26, 18.64], [3.4, 4.83, 19.47], [5.91, 3.43, 19.86], [4.21, 6.41, 20.04], [3.86, 3.07, 20.33], [2.16, 2.32, 20.37], [0.28, 5.01, 20.46], [0.42, 1.47, 20.66], [4.72, 1.31, 20.73], [1.07, 6.48, 21.13], [4.03, 3.86, 22.01], [0.34, 2.37, 22.4], [3.48, 6.43, 23.28], [5.99, 4.93, 23.67], [3.95, 4.76, 23.74], [4.09, 1.22, 23.95], [2.22, 3.91, 24.04], [0.51, 3.16, 24.08], [0.34, 6.51, 24.37], [4.8, 2.8, 24.55], [0.97, 1.41, 24.94], [4.12, 4.98, 25.77], [0.26, 3.59, 26.18], [4.94, 6.56, 26.36], [4.58, 3.25, 26.71], [2.93, 2.4, 26.56], [1.0, 5.15, 26.78], [1.18, 1.52, 26.88], [5.51, 1.46, 27.06], [1.95, 6.58, 27.36], [4.47, 3.94, 28.46], [1.28, 2.56, 28.56], [4.4, 0.1, 29.83], [0.42, 5.03, 29.42], [4.95, 5.08, 30.08], [4.57, 0.46, 31.77], [2.9, 4.72, 30.75], [1.37, 3.48, 30.08], [0.89, 0.27, 31.89], [6.09, 2.85, 30.94], [2.51, 2.13, 30.89], [5.95, 3.62, 44.48], [1.16, 1.94, 43.55], [5.91, 1.95, 42.76], [1.2, 3.62, 41.83], [5.92, 1.95, 40.97], [4.33, 1.95, 40.1], [5.96, 3.62, 39.22], [1.16, 1.94, 38.34], [5.92, 1.95, 37.45], [1.2, 3.62, 36.58], [5.91, 1.96, 35.73], [4.33, 1.96, 34.82], [5.96, 3.64, 33.94], [1.16, 1.95, 33.14], [5.96, 2.12, 32.17], [5.87, 0.28, 44.48], [1.25, 5.29, 43.55], [6.0, 5.29, 42.76], [1.12, 0.27, 41.83], [6.0, 5.29, 40.97], [4.42, 5.29, 40.1], [5.87, 0.28, 39.22], [1.25, 5.29, 38.34], [6.0, 5.29, 37.45], [1.12, 0.27, 36.59], [6.0, 5.28, 35.68], [4.42, 5.28, 34.8], [5.85, 0.3, 34.05], [1.25, 5.21, 32.97], [6.0, 5.36, 32.24], [2.78, 3.62, 44.48], [4.33, 1.94, 43.55], [2.74, 1.95, 42.76], [4.37, 3.62, 41.83], [2.75, 1.95, 40.97], [1.16, 1.95, 40.1], [2.79, 3.62, 39.22], [4.33, 1.94, 38.34], [2.75, 1.95, 37.45], [4.37, 3.62, 36.58], [2.75, 1.94, 35.72], [1.15, 1.94, 34.84], [2.79, 3.61, 33.97], [4.34, 2.01, 33.05], [2.74, 1.97, 32.24], [2.7, 0.28, 44.48], [4.42, 5.29, 43.55], [2.83, 5.29, 42.76], [4.29, 0.27, 41.83], [2.83, 5.29, 40.97], [1.25, 5.29, 40.1], [2.7, 0.28, 39.22], [4.42, 5.29, 38.34], [2.84, 5.29, 37.45], [4.28, 0.27, 36.59], [2.83, 5.28, 35.68], [1.26, 5.27, 34.8], [2.71, 0.27, 33.97], [4.42, 5.29, 32.95], [2.84, 5.15, 32.11]], "relaxed_positions_A": [[2.15, 4.81, 6.72], [4.49, 3.45, 7.15], [2.86, 6.42, 7.15], [2.48, 3.26, 7.61], [0.74, 2.47, 7.37], [5.19, 5.12, 7.26], [5.35, 1.79, 7.9], [3.36, 1.39, 7.56], [5.73, 0.06, 7.5], [2.53, 3.65, 9.41], [5.35, 2.05, 9.77], [1.98, 6.18, 10.73], [4.55, 4.63, 11.07], [2.53, 4.52, 11.16], [2.63, 0.95, 11.37], [0.78, 3.62, 11.45], [5.43, 2.86, 11.5], [5.24, 6.21, 11.78], [3.38, 2.52, 11.94], [5.88, 1.11, 12.34], [2.69, 4.68, 13.17], [5.2, 3.28, 13.56], [3.49, 6.26, 13.74], [3.15, 2.92, 14.03], [1.44, 2.17, 14.07], [5.91, 4.86, 14.16], [6.04, 1.32, 14.37], [4.01, 1.16, 14.43], [0.35, 6.34, 14.83], [3.31, 3.71, 15.71], [5.97, 2.22, 16.1], [2.77, 6.28, 16.98], [5.27, 4.78, 17.38], [3.24, 4.61, 17.45], [3.38, 1.07, 17.65], [1.5, 3.76, 17.74], [6.14, 3.01, 17.78], [5.97, 6.36, 18.07], [4.08, 2.65, 18.25], [0.25, 1.26, 18.64], [3.4, 4.83, 19.47], [5.91, 3.43, 19.86], [4.21, 6.41, 20.04], [3.86, 3.07, 20.33], [2.16, 2.32, 20.37], [0.28, 5.01, 20.46], [0.42, 1.47, 20.66], [4.72, 1.31, 20.73], [1.07, 6.48, 21.13], [4.03, 3.86, 22.01], [0.34, 2.37, 22.4], [3.48, 6.43, 23.28], [5.99, 4.93, 23.67], [3.95, 4.76, 23.74], [4.09, 1.22, 23.95], [2.22, 3.91, 24.04], [0.51, 3.16, 24.08], [0.34, 6.51, 24.37], [4.8, 2.8, 24.55], [0.97, 1.41, 24.94], [4.12, 4.98, 25.77], [0.25, 3.6, 26.18], [4.95, 6.56, 26.35], [4.57, 3.25, 26.71], [2.94, 2.39, 26.52], [0.97, 5.17, 26.79], [1.17, 1.53, 26.89], [5.5, 1.46, 27.06], [1.93, 6.59, 27.38], [4.43, 3.93, 28.45], [1.35, 2.6, 28.52], [4.37, 0.08, 29.79], [0.36, 5.0, 29.32], [4.88, 5.07, 30.09], [4.6, 0.45, 31.73], [2.83, 4.77, 30.72], [1.32, 3.54, 30.05], [0.93, 0.27, 31.85], [6.08, 2.79, 30.89], [2.51, 2.16, 30.86], [5.96, 3.61, 44.5], [1.16, 1.93, 43.56], [5.92, 1.94, 42.77], [1.21, 3.6, 41.84], [5.92, 1.93, 40.98], [4.33, 1.93, 40.11], [5.96, 3.61, 39.24], [1.16, 1.93, 38.35], [5.92, 1.93, 37.46], [1.2, 3.6, 36.58], [5.91, 1.95, 35.74], [4.33, 1.93, 34.79], [5.96, 3.64, 33.9], [1.14, 1.92, 33.13], [5.97, 2.09, 32.12], [5.87, 0.27, 44.5], [1.25, 5.27, 43.56], [6.01, 5.28, 42.77], [1.12, 0.26, 41.84], [6.01, 5.28, 40.98], [4.42, 5.28, 40.11], [5.87, 0.26, 39.24], [1.25, 5.27, 38.35], [6.01, 5.28, 37.46], [1.12, 0.25, 36.59], [6.0, 5.26, 35.67], [4.42, 5.27, 34.8], [5.86, 0.27, 34.02], [1.24, 5.21, 32.97], [6.02, 5.35, 32.2], [2.79, 3.61, 44.5], [4.33, 1.93, 43.56], [2.75, 1.94, 42.77], [4.38, 3.6, 41.84], [2.75, 1.93, 40.98], [1.16, 1.93, 40.11], [2.79, 3.61, 39.24], [4.33, 1.93, 38.35], [2.75, 1.93, 37.46], [4.38, 3.61, 36.58], [2.75, 1.93, 35.73], [1.16, 1.9, 34.82], [2.79, 3.6, 33.93], [4.34, 1.97, 33.05], [2.72, 1.93, 32.17], [2.7, 0.27, 44.5], [4.42, 5.27, 43.56], [2.84, 5.28, 42.77], [4.29, 0.26, 41.84], [2.84, 5.28, 40.98], [1.25, 5.28, 40.11], [2.7, 0.26, 39.24], [4.42, 5.27, 38.35], [2.84, 5.28, 37.46], [4.28, 0.25, 36.59], [2.84, 5.26, 35.66], [1.26, 5.26, 34.8], [2.72, 0.24, 33.92], [4.43, 5.28, 32.89], [2.82, 5.18, 32.09]], "largest_force_eV_per_A": 0.066}, "notes_on_the_results": {"warnings": ["The slab of CuNbO₃ carries a field, by which its levels are put 0.47 eV higher at the interface than in its middle. The values are less sure for that.", "Alone, the slab of CuNbO₃ has states deep in its gap, as a face that isn't fully reconstructed does. Its bare levels, the dipole and the work may therefore be far from a real surface's, and so may the line-up where the crystals hardly bond.", "The joined cell has rearranged, moving an atom of Cu in CuNbO₃ by 1.8 Å, and another search could end elsewhere.", "The crystals have begun to react or mix, and the values include that. These atoms have lost at least half of their shortest bonds to their own crystal, and are bonded to the other: 2 Cu of CuNbO₃ (from O to B) and 2 O of CuNbO₃ (from Cu to B)."]}, "run_times": ["structure search with the learned potential PET-MAD and D3 (140 atoms): 287 s on 16 vCPUs (AMD EPYC).", "r²SCAN+rVV10 potentials and edges of a bulk crystal in our DFT code (20 atoms): 20 s on 16 vCPUs (Intel Xeon).", "HSE06 band edges of a bulk crystal in our DFT code (20 atoms): 8 s on 60 vCPUs (AMD EPYC).", "r²SCAN+rVV10 relaxation of a slab in our DFT code, 7 runs (60 to 140 atoms): 61 to 1,700 s each on 16 vCPUs (AMD EPYC, Intel Xeon).", "r²SCAN+rVV10 single point of a slab in our DFT code, 7 runs (60 to 140 atoms): 83 to 531 s each on 16 vCPUs (AMD EPYC, Intel Xeon)."]}